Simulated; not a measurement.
{"formula": "BiSbO3", "space_group": "Pnnm", "property": "Raman spectrum", "method": {"name": "harmonic modes at Γ, from force constants by displacements in r²SCAN+rVV10, and Born charges and Raman tensors by perturbation theory in r²SCAN, with Placzek's formula for a powder's areas at 532 nm and 300 K, off resonance", "program": "The DFT code, with our own scripts for the modes, their symmetries and their areas", "known_error": "In our tests on 40 insulators, half of 110 measured Raman lines were met within 1.4%, and nine in ten within 7%; the line of largest area was the one that is measured strongest in 8 of 10 crystals (whose spectra we took from memory), and no efficiency was set against a measured one."}, "notes": ["Strongest means of largest area. Widths aren't calculated, and a narrow line may stand taller.", "Only a few kinds of bond are examined in naming a mode's motion, so it may also stretch others.", "The vibrations are calculated without spin–orbit coupling, which can shift them with such heavy atoms.", "The remaining notes are on the crystal's structure and ground state.", "Without spin–orbit coupling, a wide gap in r²SCAN+rVV10 of an oxide of Bi is typically within about 10% of the measured edge of absorption.", "With spin–orbit coupling a gap in r²SCAN+rVV10 is usually too narrow, so it needn't be nearer the real one than the gap without."], "caution": "Some of these results are doubtful; see the notes after them.", "structure": {"cell": {"a": 5.78, "b": 14.2, "c": 4.263}, "sites": [["Bi", "4g", 0.237, 0.0923, 0], ["Sb", "4g", 0.1883, 0.3554, 0], ["O", "4g", 0.0896, 0.2257, 0], ["O", "4g", 0.1383, 0.5984, 0], ["O", "4g", 0.4032, 0.8751, 0]], "relaxed_in": "r²SCAN+rVV10", "starting_structure": "a guess, made by putting other elements into another crystal's structure, and relaxing or resizing it with learned potentials"}, "values": {"lines_allowed_by_symmetry": 30, "strongest_line_cm-1": 196, "strongest_line_percent_of_area": 29, "strongest_line_efficiency_1e-9_per_cm_per_sr": 980, "total_efficiency_1e-9_per_cm_per_sr": 3400, "lines": [{"frequency_cm-1": 14, "symmetry": "B2g", "area_percent_of_strongest": null, "kinetic_energy_and_motion": "Bi 64%, Sb 19%, O 16%"}, {"frequency_cm-1": 40, "symmetry": "Ag", "area_percent_of_strongest": null, "kinetic_energy_and_motion": "Bi 51%, Sb 35%"}, {"frequency_cm-1": 42, "symmetry": "B1g", "area_percent_of_strongest": null, "kinetic_energy_and_motion": "Bi 56%, Sb 31%"}, {"frequency_cm-1": 43, "symmetry": "B3g", "area_percent_of_strongest": null, "kinetic_energy_and_motion": "Sb 58%, Bi 39%"}, {"frequency_cm-1": 50, "symmetry": "B3g", "area_percent_of_strongest": 12, "kinetic_energy_and_motion": "Bi 48%, Sb 38%"}, {"frequency_cm-1": 59, "symmetry": "Ag", "area_percent_of_strongest": 10, "kinetic_energy_and_motion": "Sb 55%, Bi 32%"}, {"frequency_cm-1": 61, "symmetry": "B1g", "area_percent_of_strongest": 5, "kinetic_energy_and_motion": "Bi 60%, Sb 30%"}, {"frequency_cm-1": 62, "symmetry": "B2g", "area_percent_of_strongest": 9, "kinetic_energy_and_motion": "Sb 79%"}, {"frequency_cm-1": 107, "symmetry": "Ag", "area_percent_of_strongest": 91, "kinetic_energy_and_motion": "Bi 60%, O 32%"}, {"frequency_cm-1": 122, "symmetry": "B1g", "area_percent_of_strongest": "<1", "kinetic_energy_and_motion": "Sb 46%, O 35%, Bi 19%"}, {"frequency_cm-1": 161, "symmetry": "B2g", "area_percent_of_strongest": "<1", "kinetic_energy_and_motion": "O 82%, Bi 18%"}, {"frequency_cm-1": 179, "symmetry": "B1g", "area_percent_of_strongest": "<1", "kinetic_energy_and_motion": "O 66%, Sb 24%"}, {"frequency_cm-1": 182, "symmetry": "B3g", "area_percent_of_strongest": 3, "kinetic_energy_and_motion": "O 90%; stretches Sb–O"}, {"frequency_cm-1": 188, "symmetry": "Ag", "area_percent_of_strongest": 3, "kinetic_energy_and_motion": "O 86%"}, {"frequency_cm-1": 196, "symmetry": "Ag", "area_percent_of_strongest": 100, "kinetic_energy_and_motion": "Sb 57%, Bi 36%"}, {"frequency_cm-1": 200, "symmetry": "B1g", "area_percent_of_strongest": 2, "kinetic_energy_and_motion": "Sb 38%, O 35%, Bi 27%"}, {"frequency_cm-1": 209, "symmetry": "B3g", "area_percent_of_strongest": "<1", "kinetic_energy_and_motion": "O 92%"}, {"frequency_cm-1": 213, "symmetry": "B2g", "area_percent_of_strongest": "<1", "kinetic_energy_and_motion": "O 95%"}, {"frequency_cm-1": 237, "symmetry": "B1g", "area_percent_of_strongest": "<1", "kinetic_energy_and_motion": "O 76%, Bi 21%"}, {"frequency_cm-1": 251, "symmetry": "Ag", "area_percent_of_strongest": 3, "kinetic_energy_and_motion": "O 93%"}, {"frequency_cm-1": 365, "symmetry": "Ag", "area_percent_of_strongest": 33, "kinetic_energy_and_motion": "O 70%, Sb 23%"}, {"frequency_cm-1": 386, "symmetry": "B1g", "area_percent_of_strongest": "<1", "kinetic_energy_and_motion": "O 83%"}, {"frequency_cm-1": 504, "symmetry": "Ag", "area_percent_of_strongest": 48, "kinetic_energy_and_motion": "O 94%"}, {"frequency_cm-1": 516, "symmetry": "B1g", "area_percent_of_strongest": "<1", "kinetic_energy_and_motion": "O 95%"}, {"frequency_cm-1": 552, "symmetry": "B3g", "area_percent_of_strongest": "<1", "kinetic_energy_and_motion": "O 100%; stretches Sb–O"}, {"frequency_cm-1": 553, "symmetry": "B2g", "area_percent_of_strongest": "<1", "kinetic_energy_and_motion": "O 100%; stretches Sb–O"}, {"frequency_cm-1": 572, "symmetry": "Ag", "area_percent_of_strongest": 15, "kinetic_energy_and_motion": "O 96%; stretches Sb–O"}, {"frequency_cm-1": 582, "symmetry": "B1g", "area_percent_of_strongest": 4, "kinetic_energy_and_motion": "O 95%; stretches Sb–O"}, {"frequency_cm-1": 715, "symmetry": "Ag", "area_percent_of_strongest": 3, "kinetic_energy_and_motion": "O 95%; stretches Sb–O"}, {"frequency_cm-1": 825, "symmetry": "B1g", "area_percent_of_strongest": 1, "kinetic_energy_and_motion": "O 93%; stretches Sb–O"}], "optical_modes_by_where_symmetry_allows_them": {"Raman": "10Ag + 10B1g + 5B2g + 5B3g", "infrared": "4B1u + 9B2u + 9B3u", "neither Raman nor infrared": "5Au"}, "mean_electronic_permittivity": 5.17}, "ground_state": {"method": "r²SCAN+rVV10", "program": "dft", "energy_above_hull_meV_per_atom": 89, "magnetic_order": "none"}, "notes_on_the_results": {"notes": ["Its lines under 50 cm⁻¹ aren't counted among the strongest, in the shares or in the efficiencies. They lie close to the laser's own line, and their areas go nearly as the inverse square of an unsure frequency. As calculated, and in percent of the strongest line above 50 cm⁻¹, those areas are under 1 at 14, 2 at 40, under 1 at 42 and 27 at 43 cm⁻¹.", "The line at 107 cm⁻¹ is 91% as strong as the strongest, so a small error could make them change places.", "In the vibration at 196 cm⁻¹, with the largest move of an atom taken as 0.1 Å, the first-order changes of length include 0.00 to +0.04 Å for Sb–O (1.93 to 2.21 Å long, and changing most at 2.00) and 0.00 to +0.06 Å for Bi–O (2.08 to 2.25 Å long, and changing most at 2.13).", "For the three strongest lines above 50 cm⁻¹, the sites with at least 15% of the kinetic energy are: Sb (57%) and Bi (36%) in the Ag line at 196 cm⁻¹; Bi (60%) and O3 (24%) in the Ag line at 107 cm⁻¹; O3 (86%) in the Ag line at 504 cm⁻¹. An element's sites are numbered in the structure's order.", "The lowest frequency is too near zero to tell whether the crystal would distort, since for such a vibration a real one under 20 cm⁻¹ can't be told from an imaginary one.", "In its harmonic spectrum, by frozen waves, a mode at Γ or on the zone's boundary is too soft, beside the calculation's noise, to be sure of its frequency or that it's real.", "The remaining notes are on the crystal's structure and ground state.", "The crystal's relaxation began in space group P2_1/c with 20 atoms in the primitive cell, and ended within 0.03 Å of the higher symmetry of space group Pnnm.", "Learned potentials relaxed some other structures of this formula and put them higher, and DFT didn't calculate them, so one may still be lower."]}, "run_times": {"this_property": ["r²SCAN+rVV10 finite-difference Γ-point phonons with their ground state (20 atoms, 24 k-points): 2.1 min on 16 vCPUs (Intel Xeon).", "r²SCAN DFPT permittivity and Born charges with their ground state (20 atoms, 24 k-points, 70-point k-mesh for the density and further k-points of its own for the field's response): 1.8 min on 16 vCPUs (Intel Xeon).", "r²SCAN DFPT Raman tensors and χ⁽²⁾ with their ground state (20 atoms, 24 k-points, 147-point k-mesh for the density and further k-points of its own for the field's response): 7.8 min on 16 vCPUs (AMD EPYC).", "Together these used 3.1 vCPU-hours."]}}